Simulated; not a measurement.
{"formula": "BeMoN2", "space_group": "P6_3mc", "property": "band gap", "method": {"name": "HSE06, without phonons or spin–orbit coupling, but for the values that name the coupling", "program": "dft", "known_error": "In our tests on 150 semiconductors to which it gave 1 to 4 eV, HSE06 missed the measured gap by 0.3 eV on average, and was up to about 1 eV too narrow in ionic ones."}, "notes": ["HSE06's band edges were sought on its k-mesh, at points where the ground state's bands lie at or near their edges, and where its own levels pointed to a narrower gap. So a place that symmetry doesn't fix is usually taken from those bands, and is only rough.", "Coordinates of k are in the reciprocal axes of the conventional cell."], "caution": "The crystal's structure or ground state is in some doubt; see the notes after the results.", "values": {"band_gap_eV": 1.47, "gap_type": "indirect", "valence_top_at": "Γ", "conduction_bottom_at": "near k = (0.16, 0.16, 0)", "least_direct_gap_eV": 2.37, "least_direct_gap_at": "Γ", "band_gap_with_spin_orbit_eV": 1.45}, "structure": {"cell": {"a": 2.83, "c": 10.313}, "sites": [["Be", "2b", "1/3", "2/3", 0], ["Mo", "2b", "1/3", "2/3", 0.2238], ["N", "2b", "1/3", "2/3", 0.5867], ["N", "2b", "1/3", "2/3", 0.8439]], "relaxed_in": "r²SCAN", "starting_structure": "a guess, made by putting other elements into another crystal's structure, and relaxing or resizing it with learned potentials"}, "ground_state": {"method": "r²SCAN", "program": "dft", "energy_above_hull_meV_per_atom": 49, "band_gap_eV": 0.97, "magnetic_order": "none"}, "notes_on_the_results": {"notes": ["The gap with spin–orbit coupling is HSE06's, less the 0.02 eV that the coupling takes from the gap in r²SCAN on this structure.", "The remaining notes are on the crystal's structure and ground state.", "The crystal lies 49 meV per atom above another structure of this formula, one from our own calculations in space group P6_3mc too but with its atoms arranged differently."]}, "run_times": {"this_property": ["HSE06 single point with band energies (8 atoms, 300 k-points, bands at 1 k-point): 18 s on 16 vCPUs (Intel Xeon).", "HSE06 single point (8 atoms, 300 k-points): 15 s on 16 vCPUs (Intel Xeon).", "r²SCAN+SOC single point with band energies (8 atoms, 300 k-points, with a search for the band edges over many further k-points): 8 s on 16 vCPUs (Intel Xeon).", "Together these used 11 vCPU-minutes.", "Of these, the runs added for a study of the band edges with spin–orbit coupling (methods run: r²SCAN+SOC) used 2.1 vCPU-minutes.", "A calculation may also rest on runs that weren't added for it."]}}